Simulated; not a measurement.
{"material": "amorphous Si₄₉Al₄₅Ti₆ oxynitride with 36% N", "family": "silicate, aluminate and oxynitride glasses", "design": {"Al": 45, "Mg": 0, "Sr": 0, "La": 0, "Y": 0, "Sc": 0, "Ta": 0, "Ti": 6, "nitrogen": 36}, "nominal_atomic_percent": {"Si": 19.57, "Al": 17.97, "Ti": 2.4, "O": 38.44, "N": 21.62}, "method": "One small cell of this glass, which a learned potential quenched from the melt. r²SCAN in the DFT code relaxed the atoms without spin, in a cell whose volume the potential had set, and HSE06 was run on the result. A gap lies between a cell's highest filled and lowest empty levels at Γ, so tail and defect states count. The formation energy is from the elements' crystals and O₂ and N₂ molecules, with no correction. The quench is many orders of magnitude faster than any real melt's, and the glass has no hydrogen or pores, so a deposited film may be denser or lighter. This composition may crystallise, unmix or lose nitrogen when it is really melted.", "check_against_measurements": "None of these values has been checked against measurements.", "atoms_in_the_cell": {"Al": 14, "N": 18, "O": 30, "Si": 16, "Ti": 2}, "shows_crystalline_order": false, "formation_energy_ev_per_atom": -2.254, "r2scan_gap_ev": 2.545, "hse06_gap_ev": 3.71, "relaxation": {"converged": true, "steps": 9, "energy_change_ev": -0.129, "largest_force_left_ev_per_angstrom": 0.018}, "structure_from_the_learned_potential": {"cubic_cell_side_angstrom": 9.887, "positions_angstrom": {"Al": [[5.322, 4.162, 9.014], [3.696, 8.697, 9.707], [0.709, 4.764, 1.1], [9.303, 5.172, 3.652], [5.822, 8.011, 5.872], [7.221, 1.829, 9.033], [2.231, 3.973, 8.809], [8.725, 9.474, 0.862], [1.904, 0.137, 7.435], [9.693, 6.222, 6.109], [2.458, 1.382, 4.293], [7.744, 7.729, 3.641], [8.964, 6.939, 1.194], [7.9, 2.306, 4.789]], "N": [[1.383, 3.709, 7.168], [2.972, 5.321, 2.636], [0.626, 1.239, 8.166], [8.695, 2.984, 8.661], [1.037, 5.314, 4.844], [6.182, 1.61, 4.95], [0.421, 6.196, 2.376], [2.982, 3.136, 4.733], [5.211, 4.643, 4.286], [5.743, 1.132, 8.057], [6.306, 8.676, 4.201], [5.345, 8.135, 9.063], [4.877, 5.557, 0.316], [5.359, 3.713, 7.066], [3.898, 0.249, 4.088], [2.156, 5.55, 9.779], [9.381, 5.557, 9.824], [9.393, 1.275, 1.02]], "O": [[9.116, 2.21, 5.986], [8.785, 5.119, 7.096], [4.242, 2.985, 2.243], [5.929, 6.31, 6.212], [7.968, 4.123, 4.501], [6.065, 2.708, 0.201], [7.455, 5.992, 2.93], [6.844, 5.237, 8.868], [8.831, 6.864, 4.751], [6.937, 8.77, 7.014], [3.239, 7.635, 1.116], [2.306, 8.676, 8.567], [2.322, 7.699, 4.062], [8.577, 1.504, 3.457], [9.786, 3.684, 2.433], [9.828, 8.238, 0.135], [7.326, 7.234, 0.557], [5.934, 0.94, 2.321], [3.383, 5.288, 6.205], [4.08, 8.314, 6.071], [3.825, 0.545, 0.095], [3.779, 3.103, 9.1], [1.314, 1.488, 3.048], [8.574, 8.457, 2.288], [6.755, 3.536, 2.394], [1.911, 9.876, 5.609], [1.195, 3.182, 0.157], [0.623, 7.173, 7.297], [3.357, 1.236, 7.37], [7.536, 0.08, 9.439]], "Si": [[9.775, 1.99, 2.543], [0.129, 2.022, 9.583], [3.822, 4.028, 3.445], [8.461, 4.825, 8.63], [5.625, 0.31, 3.863], [4.185, 1.513, 8.781], [6.354, 9.331, 8.379], [3.113, 8.857, 4.92], [3.396, 6.018, 1.017], [1.743, 6.28, 3.476], [5.723, 2.454, 1.826], [2.141, 4.3, 5.749], [5.012, 5.033, 5.993], [6.723, 4.667, 3.543], [6.067, 6.668, 9.685], [0.041, 2.605, 7.254]], "Ti": [[1.067, 7.149, 9.006], [4.987, 2.069, 6.283]]}}, "structure_relaxed_by_dft": {"cubic_cell_side_angstrom": 9.887, "positions_angstrom": {"Al": [[5.336, 4.159, 9.013], [3.693, 8.703, 9.736], [0.687, 4.757, 1.099], [9.301, 5.186, 3.66], [5.82, 8.006, 5.873], [7.227, 1.81, 9.014], [2.224, 3.968, 8.809], [8.728, 9.455, 0.845], [1.909, 0.118, 7.431], [9.699, 6.23, 6.109], [2.465, 1.397, 4.267], [7.757, 7.754, 3.651], [8.952, 6.926, 1.193], [7.893, 2.328, 4.808]], "N": [[1.393, 3.687, 7.165], [2.975, 5.332, 2.639], [0.612, 1.22, 8.16], [8.705, 2.982, 8.633], [1.039, 5.32, 4.848], [6.186, 1.602, 4.97], [0.415, 6.198, 2.378], [2.978, 3.152, 4.731], [5.209, 4.659, 4.273], [5.724, 1.112, 8.064], [6.31, 8.673, 4.208], [5.327, 8.134, 9.068], [4.877, 5.553, 0.319], [5.38, 3.706, 7.049], [3.913, 0.274, 4.112], [2.148, 5.546, 9.782], [9.389, 5.56, 9.793], [9.392, 1.261, 1.023]], "O": [[9.163, 2.218, 5.951], [8.769, 5.127, 7.072], [4.255, 2.985, 2.258], [5.936, 6.306, 6.217], [7.959, 4.142, 4.498], [6.092, 2.698, 0.2], [7.476, 6.007, 2.931], [6.836, 5.243, 8.843], [8.843, 6.883, 4.759], [6.938, 8.78, 7.005], [3.226, 7.623, 1.123], [2.312, 8.667, 8.576], [2.348, 7.693, 4.073], [8.539, 1.526, 3.459], [9.782, 3.683, 2.432], [9.822, 8.22, 0.125], [7.325, 7.234, 0.547], [5.953, 0.954, 2.33], [3.394, 5.291, 6.229], [4.087, 8.319, 6.076], [3.796, 0.555, 0.114], [3.79, 3.105, 9.1], [1.28, 1.487, 3.068], [8.582, 8.459, 2.281], [6.759, 3.571, 2.377], [1.911, 9.862, 5.613], [1.178, 3.175, 0.154], [0.636, 7.136, 7.338], [3.341, 1.225, 7.386], [7.532, 0.066, 9.416]], "Si": [[9.745, 1.994, 2.547], [0.127, 2.001, 9.579], [3.816, 4.036, 3.444], [8.456, 4.835, 8.609], [5.636, 0.301, 3.865], [4.158, 1.498, 8.787], [6.338, 9.31, 8.367], [3.12, 8.862, 4.932], [3.386, 6.011, 1.015], [1.74, 6.295, 3.477], [5.735, 2.47, 1.827], [2.143, 4.314, 5.757], [5.022, 5.035, 5.983], [6.728, 4.693, 3.534], [6.061, 6.675, 9.683], [0.041, 2.595, 7.255]], "Ti": [[1.081, 7.152, 9.021], [4.989, 2.034, 6.281]]}}, "run_times": ["a learned potential's quench at 7 K/ps in LAMMPS, 4 melts to a run, 4 runs (398 to 401 atoms): 5,372 to 5,714 s each on 4 vCPUs (AMD EPYC).", "a learned potential's quench of 6 small cells in LAMMPS (80 atoms): 201 s on 4 vCPUs (AMD EPYC).", "r²SCAN relaxation, 6 runs (78 to 80 atoms): 27 to 66 s each on 16 vCPUs (Intel Xeon).", "r²SCAN single point, 6 runs (78 to 80 atoms): 7 to 15 s each on 16 vCPUs (AMD EPYC, Intel Xeon).", "HSE06 single point, 6 runs (78 to 80 atoms): 14 to 33 s each on 16 vCPUs (Intel Xeon)."]}